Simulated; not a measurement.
{"formula": "Zr2AlGe3", "space_group": "Amm2", "property": "orbital make-up of the electronic states", "method": {"name": "r²SCAN, with Löwdin's projections of the states", "program": "our DFT code", "known_error": "In our tests on 61 crystals, our DFT code and VASP agreed within 0.05 eV on a centre and 1 point on a share nine times in ten, but another choice of orbitals often changes a share by 10 to 60% of itself, and typically moves a centre by 0.1 eV, or by 0.3 for an early metal's d and 0.7 for a metal's p."}, "notes": ["Our DFT code projects the states on free atoms' orbitals, made orthogonal by Löwdin's method, and our own script averages over energy, so counts and shares are approximate.", "A shell's centre is the mean energy of the middle 80% of its filled states, over all its element's atoms, and its marks are the means around their 10% and 90% points. Its count includes its share of the bonds, so a formally empty shell has one too.", "Energies are from the Fermi level, and states are counted down to −17 eV. A shell may have gaps between its marks, so its centre is a mean and needn't be a level. Weight in a distant band can pull a mark far out, and the centre too.", "Densities of states are of both spins, and are converged to about 5%, except beside narrow peaks and in dips. Those at the Fermi level are averaged over about 0.1 eV, so beside a steep edge they take in its tail.", "The rest of the states lies in shells that aren't named, such as most elements' outer s, or in no orbital, as between the atoms. Most metals' empty p shells aren't projected on, so their neighbours' counts and shares take in part of that weight."], "structure": {"cell": {"a": 3.789, "b": 3.832, "c": 14.994}, "sites": [["Zr", "2a", 0, 0, 0], ["Zr", "2b", 0.5, 0, 0.2008], ["Al", "2a", 0, 0, 0.3502], ["Ge", "2a", 0, 0, 0.6627], ["Ge", "2b", 0.5, 0, 0.5372], ["Ge", "2b", 0.5, 0, 0.8509]], "relaxed_in": "r²SCAN", "starting_structure": "a guess, made by putting other elements into another crystal's structure, and relaxing or resizing it with learned potentials"}, "values": {"filled_shells": {"Zr 4d": {"electrons_per_atom": 3.3, "centre_eV": -2.31, "lower_mark_eV": -6.8, "upper_mark_eV": -0.5}, "Al 3p": {"electrons_per_atom": 2.0, "centre_eV": -3.68, "lower_mark_eV": -9.7, "upper_mark_eV": -0.7}, "Ge 4s": {"electrons_per_atom": 1.3, "centre_eV": -8.71, "lower_mark_eV": -11.0, "upper_mark_eV": -4.1}, "Ge 4p": {"electrons_per_atom": 2.8, "centre_eV": -3.21, "lower_mark_eV": -7.0, "upper_mark_eV": -1.2}}, "states_at_the_fermi_level_per_eV_per_atom": 0.25, "mean_states_per_eV_per_atom_in_ranges_from_the_fermi_level": {"−1.5 to 0 eV": 0.48, "−0.3 to 0 eV": 0.31, "0 to 0.3 eV": 0.23, "0 to 1.5 eV": 0.3}, "shares_at_the_fermi_level_percent": {"Zr 4d": 64, "Ge 4p": 20, "Al 3p": 9, "Ge 4s": 2, "the rest": 5}, "states_at_the_fermi_level_per_eV_per_atom_of_its_element": {"Zr 4d": 0.49, "Al 3p": 0.14, "Ge 4s": 0.011, "Ge 4p": 0.1}}, "ground_state": {"method": "r²SCAN", "program": "our DFT code", "energy_above_hull_meV_per_atom": 1, "magnetic_order": "none"}, "notes_on_the_results": {"notes": ["Within 1.5 eV of the Fermi level the density of states, per eV and atom and averaged over about 0.1 eV, is highest (0.63) at −1.40 eV. Within 1.5 eV of the Fermi level it is lowest (0.14) at +0.65 eV."]}, "run_times": {"this_property": ["Our DFT code, r²SCAN single point with density of states (6 atoms, 900 k-points, 5,508-point k-mesh for the density of states): 38 s on 16 vCPUs (AMD EPYC)."]}}